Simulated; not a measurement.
{"property": "nucleation of a metal on a surface: a small cluster, flat against heaped", "metal": "Bi", "atoms": 4, "substrate": "Ru(0001), with a full layer of H in fcc hollows", "series": ["Bi clusters on Ru(0001), with a full layer of H in fcc hollows, by the number of atoms", "Clusters of 4 atoms on Ru(0001), with a full layer of H in fcc hollows, by the metal", "Clusters of 4 Bi atoms, by the substrate"], "slab": "The slab was cut from the bulk crystal, with 4 atomic layers. The lowest 2 are held at the bulk's places. Its cell has 80 atoms.", "method": "Plane-wave PAW DFT, with a dipole correction, a 3×3 k-mesh and 0.15 eV of Gaussian smearing, from which the energies are extrapolated to none. r²SCAN+rVV10 (cutoff 510 eV) chose the structures. RPBE (510 eV) and PBEsol (510 eV) relaxed those again wherever they give a value, with no wider search. All are on r²SCAN+rVV10's lattice. In the DFT code each final energy had a search for lower electronic states with collinear spins, which doesn't try every magnetic order. There is no spin–orbit, zero-point or thermal term, and no vibrations were calculated. The free atom is in each method's lowest state, which needn't be the real atom's.", "search": "The learned potentials PET-MAD-S v1.6.0 and PET-OMat-S v1.0.0 (with D3) and a third one relaxed 470 random, grown and altered starts, and any that split or came within 4.3 Å of its periodic image was dropped. r²SCAN+rVV10 at 450 eV on a 2×2 k-mesh shifted off Γ began to relax 20 of their low structures, and went on with 2, of which 2 had the full settings. A potential also chose some of the relaxations' steps, but every structure here ends on DFT's own forces (at most 0.06 eV/Å, or 0.08 in the other relaxed methods).", "definitions": "A cluster is heaped if an atom sits on top of others, or stands over 1.2 Å above one and clearly further from the slab, so an upright one counts. Any other is called flat, and can be tilted, puckered or even three-dimensional. Either may be a saddle. One under which a bond of the slab has parted counts apart, as reacted. Reactions, alloying and defects weren't searched for. But for their difference, the energies are of the lower of flat and heaped, and a positive binding is a gain.", "known_errors": "This method missed our own marks against measurements. In r²SCAN+rVV10, dimers' binding on metals had a median error of 47% (0.09 eV; always guessing the measured median gives 34%), too strong in 6 of 14, with the right sign in 10 of 11 changes over 0.1 eV. Lone atoms' binding, nearly all on metals, had a median error of 26% (0.53 eV; always guessing the measured median gives 15%), too strong in 21 of 26, with the right sign in 48 of 62 changes over 0.1 eV. Whether the flat cluster of six is the lower gave the observed wetting in 50 of 59 pairs, and wrongly said 'wets' in 9 and 'does not wet' in 0, while guessing that metals alone are wetted gets 50. No nitride, silica or passivated face was among these. A search of twice the effort from another seed, on 25 random pairs of this sort, ended over 0.1 eV lower for 8 of 129 structures and as much higher for 1 (by at most 1.2 eV, or 11% of that one's binding against free atoms). It found 6 forms that the first hadn't, and missed 3. With a denser mesh (and a metal one layer thicker) or a wider sheet, the binding per atom of 12 clusters of four against free atoms moved by at most 0.09 eV (2%). Heaped less flat moved by at most 0.11 eV (10% of its mean size), but for one case whose new search missed the lowest heap, by 2.0 eV.", "doubts": ["Some of these results are doubtful; see the notes after them."], "energies_eV": {"heaped less flat, for the whole cluster (positive if flat is lower)": {"r²SCAN+rVV10": 1.54, "RPBE": 0.92, "PBEsol": 1.5}, "binding per atom, against lone adatoms": {"r²SCAN+rVV10": -0.17, "RPBE": -0.18, "PBEsol": -0.14}, "binding of the last atom, against a lone adatom": {"r²SCAN+rVV10": -0.39, "RPBE": -0.4, "PBEsol": -0.31}, "binding per atom, against free atoms": {"r²SCAN+rVV10": 2.8, "RPBE": 2.09, "PBEsol": 3.24}, "binding against two clusters, of 2 and 2 atoms": {"r²SCAN+rVV10": -0.49, "RPBE": -0.47, "PBEsol": -0.4}}, "agreement_on_the_sign": {"heaped less flat, for the whole cluster (positive if flat is lower)": "all 3 methods agree", "binding per atom, against lone adatoms": "all 3 methods agree"}, "structures_in_r²SCAN+rVV10": {"surface_cell_ang": [[10.79, 0.0], [-5.39, 9.34]], "flat": {"shape": "planar", "raised_atoms": 0, "distances_between_neighbours_ang": [3.24, 3.24, 3.27, 3.27, 3.52], "each_atom's_nearest_in_the_slab_ang": ["Ru 2.70, H 2.76, Ru 2.80, Ru 2.83, H 2.90, H 2.99", "Ru 2.73, Ru 2.73, H 2.73, H 2.74, Ru 2.86, H 3.11", "Ru 2.70, Ru 2.81, Ru 2.81, H 2.83, H 2.83, H 3.08", "Ru 2.70, H 2.77, Ru 2.80, Ru 2.83, H 2.90, H 2.99"], "heights_over_the_clean_slab's_highest_atom_but_H_ang": [2.46, 2.41, 2.41, 2.46], "largest_move_of_a_slab_atom_but_H_ang": 0.38, "bader_charge_e": 1.13, "atoms'_Hirshfeld_moments_muB": [0.0, 0.0, 0.0, 0.0], "moment_of_the_cell_muB": 0.0, "work_function_eV": 3.91, "binding_within_the_cluster_lifted_off_and_frozen_eV": 4.79, "binding_of_that_frozen_cluster_to_the_slab_eV": 6.41, "distance_to_its_periodic_image_ang": 6.6, "atoms_from_its_middle_ang": ["Bi 1.76 -0.01 0.02", "Bi 0.00 2.75 -0.02", "Bi 0.00 -2.73 -0.02", "Bi -1.76 -0.01 0.02"], "nearest_slab_atoms_ang": ["Ru 2.76 0.73 -2.37", "Ru -2.76 0.73 -2.37", "Ru 0.00 -4.00 -2.41", "Ru -1.38 3.10 -2.36", "Ru 1.38 3.10 -2.36", "H -1.41 4.66 -1.38", "H 1.41 4.66 -1.38", "H 4.13 -0.02 -1.40", "H -4.13 -0.02 -1.40", "Ru -1.40 -1.66 -2.21", "Ru 1.40 -1.66 -2.21", "H 1.35 -4.79 -1.41", "H -1.35 -4.79 -1.41", "Ru 0.00 0.74 -2.06", "H 2.76 2.32 -1.38", "H -2.76 2.32 -1.38", "H 2.76 -2.46 -1.36", "H -2.76 -2.46 -1.36", "H 1.28 -0.05 -3.20", "H -1.28 -0.05 -3.20", "H 0.00 2.20 -3.25", "H 0.00 -2.34 -3.28"]}, "heaped": {"shape": "three-dimensional", "raised_atoms": 1, "distances_between_neighbours_ang": [3.05, 3.06, 3.06, 3.56, 3.57, 3.57], "each_atom's_nearest_in_the_slab_ang": ["H 2.74, H 2.74, Ru 2.77, Ru 2.77, Ru 2.84, H 3.12, H 3.12", "H 2.74, H 2.74, Ru 2.77, Ru 2.77, Ru 2.84, H 3.12, H 3.12", "H 2.74, H 2.74, Ru 2.77, Ru 2.77, Ru 2.84, H 3.12, H 3.12", "Ru 4.21"], "heights_over_the_clean_slab's_highest_atom_but_H_ang": [2.45, 2.45, 2.45, 4.71], "largest_move_of_a_slab_atom_but_H_ang": 0.49, "bader_charge_e": 0.86, "atoms'_Hirshfeld_moments_muB": [0.0, 0.0, 0.0, 0.0], "moment_of_the_cell_muB": 0.0, "work_function_eV": 4.11, "binding_within_the_cluster_lifted_off_and_frozen_eV": 6.09, "binding_of_that_frozen_cluster_to_the_slab_eV": 3.57, "distance_to_its_periodic_image_ang": 7.2, "atoms_from_its_middle_ang": ["Bi 0.00 2.06 -0.56", "Bi 1.78 -1.03 -0.56", "Bi -1.78 -1.03 -0.56", "Bi 0.00 0.00 1.69"], "nearest_slab_atoms_ang": ["H 2.72 -3.18 -1.98", "H 4.12 -0.77 -1.98", "H -4.12 -0.77 -1.98", "H -1.39 3.95 -1.98", "H -2.72 -3.18 -1.98", "H 1.39 3.95 -1.98", "Ru 1.36 -2.39 -2.94", "Ru 2.75 0.02 -2.93", "Ru -2.75 0.02 -2.94", "Ru -1.39 2.38 -2.94", "Ru 1.39 2.38 -2.93", "Ru -1.36 -2.39 -2.93", "Ru 0.00 0.00 -2.52", "H -2.75 1.59 -1.95", "H 0.00 -3.18 -1.95", "H 2.76 1.59 -1.95", "H -1.24 -0.71 -3.75", "H 0.00 1.43 -3.75", "H 1.24 -0.71 -3.75"]}}, "lone_adatom": {"binding_against_the_free_atom_eV": {"r²SCAN+rVV10": 2.97, "RPBE": 2.27, "PBEsol": 3.38}, "in_r²SCAN+rVV10": {"each_atom's_nearest_in_the_slab_ang": ["Ru 2.71, Ru 2.71, Ru 2.71, H 2.97, H 2.97, H 2.97"], "heights_over_the_clean_slab's_highest_atom_but_H_ang": [2.29], "largest_move_of_a_slab_atom_but_H_ang": 0.09, "bader_charge_e": 0.43, "atoms'_Hirshfeld_moments_muB": [0.0], "moment_of_the_cell_muB": 0.0, "work_function_eV": 4.58}}, "free_atom's_unpaired_electrons": {"r²SCAN+rVV10": 3.0, "RPBE": 3.0, "PBEsol": 3.0}, "clean_slab_in_r²SCAN+rVV10": {"work_function_eV": 5.06}, "other_runs": "Those of the lone adatom, the clean slab and the other references are in this pair's record of two atoms, and each smaller cluster's in its own.", "notes_on_the_results": {"doubts": ["The lone adatom has pushed an H beneath the metal's top layer. So a binding against lone adatoms counts that gain for every one of them, and doesn't say how atoms bind when they meet on the intact surface."]}, "run_times": ["relaxations with a learned potential, and not DFT, 5 runs (84 atoms): 1 to 18 s each on one shared H100.", "search for a cluster's structures on the learned potential PET-MAD-S v1.6.0 (84 atoms): 432 s on 8 vCPUs (AMD EPYC).", "search for a cluster's structures on the learned potential PET-OMat-S v1.0.0 (84 atoms): 192 s on 8 vCPUs (Intel Xeon).", "r²SCAN+rVV10 points of a first look at a cluster, in the DFT code, 11 runs (84 atoms): 10 to 15 s each on one H100.", "r²SCAN+rVV10 points of a first look at a cluster (first steps chosen on PET-MAD-S v1.6.0, corrected to them), in the DFT code, 2 runs (84 atoms): 19 s each on one H100.", "r²SCAN+rVV10 points of a first look at a cluster (first steps chosen on PET-OMat-S v1.0.0, corrected to them), in the DFT code, 7 runs (84 atoms): 16 to 21 s each on one H100.", "r²SCAN+rVV10 points that relax a cluster, with the search for lower states (first steps chosen on PET-MAD-S v1.6.0, corrected to them), in the DFT code, 2 runs (84 atoms): 49 to 53 s each on one H100.", "RPBE points that relax a cluster, with the search for lower states (first steps chosen on PET-MAD-S v1.6.0, corrected to them), in the DFT code, 2 runs (84 atoms): 34 to 35 s each on one H100.", "PBEsol points that relax a cluster, with the search for lower states (first steps chosen on PET-MAD-S v1.6.0, corrected to them), in the DFT code, 2 runs (84 atoms): 34 to 40 s each on one H100.", "r²SCAN+rVV10 single points of a cluster lifted off its slab, with the search for lower states, in the DFT code, 2 runs (4 atoms): 14 to 20 s each on one H100."]}